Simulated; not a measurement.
{"material": "I4/mmm La₂BiO₂(101) on C2/c Nb₂O₅(001)", "family": "metals on semiconductors and insulators", "design": {"substrate": "Nb2O5", "film": "La2BiO2", "fit": 1}, "method": "One abrupt interface between two stoichiometric slabs in vacuum, at 0 K, with the film strained to the substrate. Indices are on the axes of each space group's standard setting. Each crystal was relaxed beforehand in r²SCAN+rVV10 in VASP. The learned potential PET-MAD ranked its faces and endings, and with D3 chose the arrangement, and but for magnetic metals and some other magnets set the film's thinning and inner displacements and each slab's far face, which DFT holds as they are. r²SCAN+rVV10 in our DFT code (PAW, 480 eV, dipole correction) relaxed up to 6 Å on each side of the interface, and the same atoms of each slab alone, for up to three pairs of endings. The values are those of the pair with the highest work of separation less the cost of its two cuts, which is the potential's less what the bare slabs gain in DFT. Band edges are those of the unstrained bulk crystals in HSE06, plus any spin–orbit shift from r²SCAN in VASP, lined up by the atoms' potentials in each slab's middle, and followed to the interface along any field there.", "check_against_measurements": {"summary": "The barriers were compared with published measurements on 249 pairs, whatever face was measured and with a pair's two barriers related by its measured gap, and were 0.45 eV off for electrons and 0.53 for holes (root mean square), with the largest misses on wide gaps. Their differences between two substrates under one metal beat predicting none, though for electrons only narrowly without the gaps of over 5 eV, but those between two metals on one substrate didn't: they were 0.44 eV off against 0.38, though 70% of those measured at 0.2 eV or more had the right sign. The works were compared with those of 62 pairs, mostly from liquid drops on ceramics or glass and then raised by 28% (the median by which the solid metals' calculated surface energies exceed their liquids' measured surface tensions), and were 0.76 J/m² too high on average, most of all on nitrides, SiC and diamond, and their differences were worse than predicting none (1.04 against 0.54 J/m²). The dipole is unchecked. Where two metals' barriers were calculated to differ by 0.65 eV or more, the measured difference was typically a third of that, so a ranking of metals is the calculation's, and may not hold in real contacts. The 25 electron barriers that were calculated at 0.6 eV or less, with 1.5 eV or more for holes, were 0.5 eV too low on average. About a fifth of the library was added after this comparison: most of its magnets, ordered alloys and semimetals, every crystal of over 24 atoms, and those with Pr, Nd or a noble gas. Eleven electron barriers with those metals, seven of them Cr's, were then 0.77 eV off, or 0.43 without Cr on BN, which was 2.2 eV too low. Three more were stopped unfinished.", "properties": {"electron barrier": {"bar": "missed, with an error in a change of substrate of 0.63 eV, against a bar of 0.40 and 1.31 for predicting no change", "least_change_taken_as_resolved": "0.65 eV"}, "hole barrier": {"bar": "missed, with an error in a change of substrate of 0.80 eV, against a bar of 0.40 and 1.71 for predicting no change", "least_change_taken_as_resolved": "0.8 eV"}}, "failed": {"a barrier's change between two metals on one substrate": "an error of 0.44 eV, against a bar of 0.40 and 0.38 for predicting no change", "work of separation": "an error in a change of 1.04 J/m², against a bar of 0.45 and 0.54 for predicting no change"}}, "known_limit": "Against measurements of liquid metals on crystals with a gap, this method's works of separation did worse than predicting no change. They are those of ideal, clean faces, and can be many times the measured ones, above all on diamond, SiC and nitrides. Our DFT code often warns that a k-mesh, which is shifted off Γ, lacks the crystal's symmetry. For 107 bulk crystals with that warning, the HSE06 gaps were within 0.1 eV of VASP's. Its effect on the slabs is untested.", "warnings": ["Nothing tests how far the two crystals would react in time, or whether this interface could be grown. Other faces, endings or oxygen contents can give very different values."], "caution": "Some of these results are doubtful; see the notes after them.", "substrate": {"formula": "Nb2O5", "space_group": "C2/c", "lattice_lengths_A": [12.77, 4.868, 5.545], "face": "(001)", "cells_in_the_ending": 1, "outer_planes_before_relaxing": "O, O at 0.9 Å, Nb₂O at 1.5 Å, O at 2.2 Å", "on_the_relaxed_bare_face": "each element's outermost atom lies at a depth of 0.0 Å for O and 1.4 Å for Nb", "hse06_gap_eV": 4.11, "r2scan_rvv10_gap_without_spin_orbit_coupling_eV": 3.09, "spin_orbit_coupling_included": true, "bare_ionisation_energy_eV": 8.95, "bare_electron_affinity_eV": 4.84}, "film": {"formula": "La2BiO2", "space_group": "I4/mmm", "lattice_lengths_A": [4.058, 4.058, 14.129], "face": "(101)", "cells_in_the_ending": 1, "outer_planes_before_relaxing": "O, La at 0.3 Å, La at 1.6 Å, O at 2.0 Å", "on_the_relaxed_bare_face": "each element's outermost atom lies at a depth of 0.0 Å for O, 0.4 Å for La and 2.5 Å for Bi", "note": "The lattice lengths are the unstrained crystal's, and the bare levels the strained film's.", "bare_work_function_eV": 1.87}, "fit": "3 cells of La₂BiO₂(101) on 3 of Nb₂O₅(001), with [1-3-1] along [1-30], in 93.2 Å² and 192 atoms; the film is strained by +4.9% and −0.7% in the plane and −2.4% along its normal", "values": {"electron_barrier_eV": 0.27, "hole_barrier_eV": 3.84, "work_of_separation_J_per_m2": 1.22, "shortest_distance_across_A": 1.95, "interface_dipole_eV": -3.24}, "standard_errors": {"electron_barrier_eV": 0.2, "hole_barrier_eV": 0.2, "interface_dipole_eV": 0.2}, "definitions": {"electron_barrier_eV": "The substrate's conduction edge less the Fermi level.", "hole_barrier_eV": "The Fermi level less the substrate's valence edge.", "work_of_separation_J_per_m2": "The energy to part the interface into two relaxed slabs, with the film still strained.", "shortest_distance_across_A": "The shortest distance between an atom of the substrate and one of the film.", "interface_dipole_eV": "How far joining raises the film's levels against the substrate's, from where a common vacuum level puts them.", "standard_errors": "Rough allowances for tied endings, a field in a slab, charge in r²SCAN's bands or a semimetal's gap on the k-mesh. They aren't statistical, and leave out the method's own error."}, "search": ["the learned potential PET-MAD, with D3's dispersion, relaxed 64 placings of 2 pairs of endings, and has a work of separation of 1.54 J/m² for this one", "Nb₂O₅ ends, before relaxing and in one cell of its face, in O, O at 0.9 Å, Nb₂O at 1.5 Å, O at 2.2 Å", "La₂BiO₂ ends, before relaxing and in one cell of its face, in O, La at 0.3 Å, La at 1.6 Å, O at 2.0 Å"], "other_endings": ["in the same DFT with La₂BiO₂ ending in Bi, O at 1.0 Å, La at 1.3 Å, La at 2.6 Å, which ranks 0.49 J/m² behind: electron barrier 0.26 eV, hole barrier 3.84 eV, dipole −1.75 eV and work of separation 0.72 J/m², with a bare work function of 3.35 eV for La₂BiO₂ and O–Nb nearest across (its joined cell's furthest atom, of Bi, moved 1.60 Å; less sure, for charge in r²SCAN's own bands, a rearranged joined cell and a slab that may have changed form)"], "bonding": "shortest distance across 1.95 Å (O–Nb, the film's atom first); contacts within 1.17 times their covalent radii and 0.7 Å of both atoms' shortest: O–Nb 1.1 per nm² at 1.95 Å, La–O 9.7 per nm² at 2.47–2.85 Å", "structure": {"cell_A": [[-7.302, -6.385, 0.0], [7.302, -6.385, 0.0], [0.0, 0.0, 43.2]], "symbols": "O O Nb O Nb O O O O Nb O Nb O O O O Nb O Nb O O O O Nb O Nb O O O O Nb O Nb O O O O Nb O Nb O O O O Nb O Nb O O O O Nb O Nb O O O O Nb O Nb O O O O Nb O Nb O O O O Nb O Nb O O O O Nb O Nb O O O O Nb O Nb O O O O Nb O Nb O O O O Nb O Nb O O O O Nb O Nb O O O O Nb O Nb O O O O Nb O Nb O O O O Nb O Nb O O O O Nb O Nb O O O O Nb O Nb O O Bi O La La O Bi O La La O Bi O La La O Bi O La La O Bi O La La O Bi O La La O Bi O La La O Bi O La La O Bi O La La O", "substrate_atoms": 147, "positions_from_the_learned_potential_A": [[2.24, -6.06, 6.64], [-0.16, -4.96, 7.59], [1.3, -6.31, 8.03], [-1.6, -1.84, 7.79], [-1.21, -3.64, 8.38], [-2.79, -4.47, 8.94], [2.74, -6.97, 9.34], [-0.31, -3.38, 9.88], [0.32, -5.98, 10.29], [3.68, -7.03, 10.9], [4.37, -8.81, 10.87], [1.25, -4.25, 10.97], [-2.08, -5.22, 11.6], [-0.28, -1.33, 12.11], [0.28, -4.22, 12.47], [4.52, -6.73, 12.98], [-1.26, -1.36, 13.63], [-1.95, -3.14, 13.63], [-1.26, -4.93, 13.63], [2.08, -5.95, 14.28], [0.28, -2.07, 14.79], [-0.28, -4.94, 15.14], [5.22, -7.45, 15.65], [3.69, -8.47, 16.3], [-2.92, -3.86, 16.31], [1.26, -5.65, 16.31], [2.79, -6.67, 16.96], [-0.28, -2.79, 17.47], [0.28, -5.66, 17.82], [4.52, -8.17, 18.33], [-1.26, -2.8, 18.98], [-1.95, -4.58, 18.98], [-1.26, -6.37, 18.99], [-0.35, -1.0, 19.64], [0.35, -3.5, 20.08], [-0.28, -6.4, 20.57], [-2.05, -2.52, 21.01], [1.3, -3.53, 21.58], [2.01, -5.34, 21.67], [6.2, -7.01, 21.54], [0.31, -1.78, 22.38], [-0.27, -4.43, 22.57], [5.19, -7.08, 23.16], [-2.79, -3.28, 23.58], [-1.21, -4.14, 24.04], [-1.7, -5.83, 24.8], [3.75, -7.69, 24.18], [-0.25, -2.88, 24.98], [4.69, -8.01, 25.7], [-0.2, -12.45, 6.64], [4.71, -4.96, 7.59], [6.17, -6.31, 8.03], [-4.03, -8.23, 7.79], [3.66, -3.64, 8.38], [2.08, -4.47, 8.94], [0.31, -0.59, 9.34], [-2.74, -9.77, 9.88], [5.19, -5.98, 10.29], [-6.05, -7.03, 10.9], [1.93, -2.42, 10.87], [-1.18, -10.63, 10.97], [2.78, -5.22, 11.6], [-2.71, -7.72, 12.11], [-2.16, -10.6, 12.47], [-5.22, -6.73, 12.98], [-3.69, -7.75, 13.63], [2.92, -3.14, 13.63], [3.61, -4.93, 13.63], [-0.35, -12.33, 14.28], [-2.16, -8.46, 14.79], [4.59, -4.94, 15.14], [-4.52, -7.45, 15.65], [1.26, -2.08, 16.3], [1.95, -3.86, 16.31], [6.13, -5.65, 16.31], [-6.95, -6.67, 16.96], [-2.71, -9.18, 17.47], [5.14, -5.66, 17.82], [-5.22, -8.17, 18.33], [-3.69, -9.19, 18.98], [2.92, -4.58, 18.98], [3.61, -6.37, 18.99], [-2.79, -7.39, 19.64], [-2.18, -9.93, 20.21], [4.62, -6.39, 20.54], [2.82, -2.51, 21.07], [-1.28, -9.83, 21.73], [-0.47, -11.66, 21.81], [-3.64, -7.07, 21.68], [-2.05, -8.02, 22.35], [4.7, -4.19, 23.07], [-4.63, -7.14, 23.31], [2.02, -3.29, 23.69], [3.56, -3.89, 24.51], [3.26, -5.92, 24.7], [1.15, -1.4, 24.36], [-2.71, -8.61, 24.88], [1.86, -1.67, 25.99], [-2.63, -6.06, 6.64], [-5.02, -4.96, 7.59], [-3.57, -6.31, 8.03], [0.84, -8.23, 7.79], [1.22, -10.02, 8.38], [-0.36, -10.86, 8.94], [-2.13, -6.97, 9.34], [2.13, -9.77, 9.88], [-4.55, -5.98, 10.29], [-1.18, -7.03, 10.9], [-0.5, -8.81, 10.87], [-3.62, -4.25, 10.97], [0.35, -11.6, 11.6], [2.15, -7.72, 12.11], [-4.59, -4.22, 12.47], [-0.35, -6.73, 12.98], [1.18, -7.75, 13.63], [0.49, -9.53, 13.63], [1.18, -11.31, 13.63], [-2.79, -5.95, 14.28], [2.71, -8.46, 14.79], [-5.14, -4.94, 15.14], [0.35, -7.45, 15.65], [-1.18, -8.47, 16.3], [-0.49, -10.25, 16.31], [-3.61, -5.65, 16.31], [-2.08, -6.67, 16.96], [2.16, -9.18, 17.47], [-4.59, -5.66, 17.82], [-0.35, -8.17, 18.33], [1.18, -9.19, 18.98], [0.49, -10.97, 18.98], [-6.13, -6.37, 18.99], [2.08, -7.39, 19.64], [2.75, -9.91, 20.07], [-5.17, -6.42, 20.56], [0.34, -8.9, 21.1], [-3.59, -3.5, 21.56], [-2.91, -5.32, 21.75], [1.23, -7.07, 21.6], [2.79, -8.16, 22.35], [2.11, -10.77, 22.6], [0.45, -7.05, 23.33], [-0.3, -9.54, 23.8], [1.22, -10.58, 24.11], [-6.71, -5.95, 24.69], [-1.0, -7.7, 24.45], [2.32, -9.38, 24.99], [-0.45, -7.8, 26.16], [-3.63, -5.62, 36.56], [0.05, -1.37, 36.39], [-0.9, -7.75, 36.24], [-5.63, -7.75, 34.81], [0.55, -12.01, 34.44], [-2.83, -5.62, 33.68], [1.06, -1.37, 32.48], [-0.03, -12.0, 32.21], [-4.44, -7.79, 30.99], [-5.57, -5.67, 30.63], [-1.6, -5.19, 29.4], [-4.89, -7.73, 28.69], [-6.17, -5.7, 28.39], [-3.29, -7.44, 26.97], [-4.46, -5.53, 26.83], [3.67, -3.49, 36.56], [0.05, -5.63, 36.39], [6.4, -5.62, 36.24], [1.68, -5.62, 34.81], [0.55, -3.5, 34.44], [-2.83, -9.88, 33.68], [1.06, -5.63, 32.48], [-0.03, -3.49, 32.21], [2.8, -5.6, 30.94], [1.76, -3.47, 30.58], [-1.72, -9.97, 29.58], [2.2, -5.57, 28.68], [1.43, -3.44, 28.21], [3.97, -6.07, 27.23], [3.31, -3.93, 26.45], [3.67, -7.75, 36.56], [0.05, -9.88, 36.39], [-0.9, -3.49, 36.24], [1.68, -9.88, 34.81], [0.55, -7.75, 34.44], [4.48, -7.75, 33.68], [1.06, -9.88, 32.48], [-0.03, -7.74, 32.21], [2.77, -9.87, 30.92], [1.71, -7.73, 30.64], [-1.53, -1.83, 29.46], [1.99, -9.94, 28.71], [0.81, -7.73, 28.42], [-3.64, -3.41, 27.07], [2.57, -7.76, 27.18]], "relaxed_positions_A": [[2.24, -6.06, 6.64], [-0.16, -4.96, 7.59], [1.3, -6.31, 8.03], [-1.6, -1.84, 7.79], [-1.21, -3.64, 8.38], [-2.79, -4.47, 8.94], [2.74, -6.97, 9.34], [-0.31, -3.38, 9.88], [0.32, -5.98, 10.29], [3.68, -7.03, 10.9], [4.37, -8.81, 10.87], [1.25, -4.25, 10.97], [-2.08, -5.22, 11.6], [-0.28, -1.33, 12.11], [0.28, -4.22, 12.47], [4.52, -6.73, 12.98], [-1.26, -1.36, 13.63], [-1.95, -3.14, 13.63], [-1.26, -4.93, 13.63], [2.08, -5.95, 14.28], [0.28, -2.07, 14.79], [-0.28, -4.94, 15.14], [5.22, -7.45, 15.65], [3.69, -8.47, 16.3], [-2.92, -3.86, 16.31], [1.26, -5.65, 16.31], [2.79, -6.67, 16.96], [-0.28, -2.79, 17.47], [0.28, -5.66, 17.82], [4.52, -8.17, 18.33], [-1.26, -2.8, 18.98], [-1.95, -4.58, 18.98], [-1.26, -6.37, 18.99], [-0.35, -1.0, 19.64], [0.34, -3.5, 20.07], [-0.27, -6.38, 20.52], [-2.06, -2.51, 20.98], [1.32, -3.59, 21.57], [2.02, -5.35, 21.62], [6.2, -7.05, 21.59], [0.31, -1.77, 22.35], [-0.27, -4.43, 22.53], [5.14, -7.08, 23.14], [-2.8, -3.28, 23.56], [-1.22, -4.16, 24.01], [-1.66, -5.84, 24.78], [3.71, -7.71, 24.22], [-0.25, -2.89, 24.95], [4.75, -8.0, 25.67], [-0.2, -12.45, 6.64], [4.71, -4.96, 7.59], [6.17, -6.31, 8.03], [-4.03, -8.23, 7.79], [3.66, -3.64, 8.38], [2.08, -4.47, 8.94], [0.31, -0.59, 9.34], [-2.74, -9.77, 9.88], [5.19, -5.98, 10.29], [-6.05, -7.03, 10.9], [1.93, -2.42, 10.87], [-1.18, -10.63, 10.97], [2.78, -5.22, 11.6], [-2.71, -7.72, 12.11], [-2.16, -10.6, 12.47], [-5.22, -6.73, 12.98], [-3.69, -7.75, 13.63], [2.92, -3.14, 13.63], [3.61, -4.93, 13.63], [-0.35, -12.33, 14.28], [-2.16, -8.46, 14.79], [4.59, -4.94, 15.14], [-4.52, -7.45, 15.65], [1.26, -2.08, 16.3], [1.95, -3.86, 16.31], [6.13, -5.65, 16.31], [-6.95, -6.67, 16.96], [-2.71, -9.18, 17.47], [5.14, -5.66, 17.82], [-5.22, -8.17, 18.33], [-3.69, -9.19, 18.98], [2.92, -4.58, 18.98], [3.61, -6.37, 18.99], [-2.79, -7.39, 19.64], [-2.21, -9.92, 20.21], [4.62, -6.38, 20.49], [2.81, -2.49, 21.04], [-1.27, -9.88, 21.75], [-0.46, -11.66, 21.78], [-3.61, -7.09, 21.69], [-2.03, -8.0, 22.32], [4.71, -4.18, 23.06], [-4.64, -7.15, 23.29], [2.0, -3.3, 23.64], [3.53, -3.91, 24.49], [3.26, -5.91, 24.7], [1.15, -1.43, 24.37], [-2.73, -8.62, 24.83], [1.84, -1.72, 26.01], [-2.63, -6.06, 6.64], [-5.02, -4.96, 7.59], [-3.57, -6.31, 8.03], [0.84, -8.23, 7.79], [1.22, -10.02, 8.38], [-0.36, -10.86, 8.94], [-2.13, -6.97, 9.34], [2.13, -9.77, 9.88], [-4.55, -5.98, 10.29], [-1.18, -7.03, 10.9], [-0.5, -8.81, 10.87], [-3.62, -4.25, 10.97], [0.35, -11.6, 11.6], [2.15, -7.72, 12.11], [-4.59, -4.22, 12.47], [-0.35, -6.73, 12.98], [1.18, -7.75, 13.63], [0.49, -9.53, 13.63], [1.18, -11.31, 13.63], [-2.79, -5.95, 14.28], [2.71, -8.46, 14.79], [-5.14, -4.94, 15.14], [0.35, -7.45, 15.65], [-1.18, -8.47, 16.3], [-0.49, -10.25, 16.31], [-3.61, -5.65, 16.31], [-2.08, -6.67, 16.96], [2.16, -9.18, 17.47], [-4.59, -5.66, 17.82], [-0.35, -8.17, 18.33], [1.18, -9.19, 18.98], [0.49, -10.97, 18.98], [-6.13, -6.37, 18.99], [2.08, -7.39, 19.64], [2.73, -9.91, 20.06], [-5.14, -6.4, 20.51], [0.33, -8.88, 21.06], [-3.59, -3.52, 21.56], [-2.91, -5.32, 21.74], [1.23, -7.13, 21.62], [2.78, -8.17, 22.33], [2.11, -10.78, 22.61], [0.47, -7.04, 23.33], [-0.27, -9.55, 23.77], [1.24, -10.61, 24.13], [-6.69, -5.97, 24.72], [-1.02, -7.73, 24.45], [2.34, -9.37, 24.98], [-0.53, -7.85, 26.18], [-3.64, -5.64, 36.53], [0.03, -1.39, 36.35], [-0.92, -7.77, 36.2], [-5.64, -7.77, 34.78], [0.53, -12.03, 34.41], [-2.84, -5.64, 33.65], [1.05, -1.39, 32.45], [-0.05, -12.02, 32.17], [-4.45, -7.8, 30.98], [-5.57, -5.69, 30.56], [-1.61, -5.1, 29.39], [-4.86, -7.76, 28.67], [-6.13, -5.72, 28.32], [-3.25, -7.53, 26.98], [-4.4, -5.57, 26.77], [3.66, -3.51, 36.53], [0.03, -5.65, 36.35], [6.38, -5.64, 36.2], [1.66, -5.64, 34.78], [0.53, -3.52, 34.41], [-2.84, -9.9, 33.65], [1.05, -5.65, 32.45], [-0.05, -3.51, 32.17], [2.78, -5.62, 30.92], [1.75, -3.48, 30.53], [-1.72, -10.08, 29.56], [2.2, -5.58, 28.62], [1.41, -3.45, 28.19], [4.02, -6.04, 27.24], [3.37, -3.9, 26.44], [3.66, -7.77, 36.53], [0.03, -9.9, 36.35], [-0.92, -3.51, 36.2], [1.66, -9.9, 34.78], [0.53, -7.77, 34.41], [4.46, -7.77, 33.65], [1.05, -9.9, 32.45], [-0.05, -7.76, 32.17], [2.75, -9.88, 30.89], [1.68, -7.75, 30.58], [-1.56, -1.81, 29.48], [2.01, -9.94, 28.63], [0.86, -7.74, 28.34], [-3.58, -3.43, 27.06], [2.62, -7.75, 27.09]], "largest_force_eV_per_A": 0.063}, "notes_on_the_results": {"warnings": ["The Fermi level has reached r²SCAN's own conduction band, whose carriers hold it back, so the barriers are less sure. The edges are read just behind the relaxed atoms."]}, "run_times": ["structure search with the learned potential PET-MAD and D3 (192 atoms): 751 s on 16 vCPUs (AMD EPYC).", "r²SCAN+rVV10 potentials and edges of a bulk crystal in our DFT code (14 atoms): 8 s on 16 vCPUs (Intel Xeon).", "HSE06 band edges of a bulk crystal in our DFT code (14 atoms): 19 s on 16 vCPUs (Intel Xeon).", "r²SCAN+rVV10 relaxation of a slab in our DFT code, 5 runs (45 to 192 atoms): 41 to 647 s each on 16 vCPUs (AMD EPYC, Intel Xeon).", "r²SCAN+rVV10 single point of a slab in our DFT code, 2 runs (192 atoms): 265 to 975 s each on 60 vCPUs (AMD EPYC, Intel Xeon).", "r²SCAN+rVV10 single point of a slab in our DFT code, 3 runs (45 to 147 atoms): 44 to 179 s each on 16 vCPUs (AMD EPYC, Intel Xeon)."]}